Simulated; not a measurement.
{"formula": "La10RuAl3", "space_group": "P6_3/mmc", "property": "Bader charges", "method": {"name": "r²SCAN, with Bader's analysis of an all-electron density by linearised augmented plane waves (LAPW), on the structure that was relaxed by PAW", "program": "The DFT code, after a first analysis in the DFT code", "known_error": "LAPW is used since a first analysis by PAW showed a very flat density between the atoms. There a small change of the density can create, remove or multiply the electrons outside the atoms, and the DFT code warns that even a small error or strain can change an atom's charge by over 1 e. We give no figure for LAPW's own error, and these values are for one functional, one volume and one k-mesh, and for its default basis. A larger basis can still change or remove a faint maximum."}, "notes": ["Sites are numbered by element in the order of the structure's list, and are given only where an element's atoms differ by 0.05 e or more.", "A Bader charge is not an oxidation state: in a salt it's usually smaller, and in an alloy it also counts how the atoms share the space.", "Our own script averages the atoms' charges, and gives any maximum of the density on a bond between two like atoms of a non-metal or metalloid to those atoms.", "Electrons between the atoms, as in an electride, count as an atom's unless the density has a maximum there.", "The remaining notes are on the crystal's structure and ground state.", "r²SCAN can give a metal moments that are too large, or that the real one lacks, and can choose the wrong order."], "structure": {"cell": {"a": 10.088, "c": 10.058}, "sites": [["La", "2a", 0, 0, 0], ["La", "6h", 0.5414, 0.0828, 0.25], ["La", "12k", 0.2056, 0.4112, 0.067], ["Ru", "2c", "1/3", "2/3", 0.25], ["Al", "6h", 0.884, 0.768, 0.25]], "relaxed_in": "r²SCAN", "starting_structure": "a guess, made by putting other elements into another crystal's structure, and relaxing or resizing it with learned potentials"}, "values": {"mean_charges_e": {"La": 0.64, "Ru": -1.98, "Al": -1.4}, "charges_of_unlike_sites_e": {"La1": 0.71, "La2": 0.39, "La3": 0.75}, "mean_basin_volumes_Å3": {"La": 31.0, "Ru": 29.5, "Al": 33.7}, "electrons_outside_the_atoms_per_formula_unit": 0.22}, "ground_state": {"method": "r²SCAN", "program": "dft", "energy_above_hull_meV_per_atom": 62, "magnetic_order": "ferromagnetic"}, "notes_on_the_results": {"notes": ["The density has maxima away from the nuclei, whose 0.22 electrons per formula unit belong to no atom.", "Those maxima are faint: on the way to a nearby nucleus the density falls by at most 0.09%. The charges of a formula unit's atoms add up to the electrons outside the atoms, and so depend on them too.", "No other run in this record confirms LAPW's figures.", "The LAPW run was spin-polarised, and its cell of 28 atoms ended with an absolute magnetisation of 4.26 μB, for the first analysis's 4.20. Its warning lost_moment compares with the moments that it began with."]}, "run_times": {"this_property": ["r²SCAN single point with Bader charges (28 atoms, 5×5×5 k-mesh, spin-polarised): 1.9 min on 16 vCPUs (Intel Xeon).", "r²SCAN all-electron LAPW single point with Bader charges (28 atoms, 5×5×5 k-mesh, spin-polarised): 26 min on 16 vCPUs (Intel Xeon).", "Together these used 7.4 vCPU-hours."]}}